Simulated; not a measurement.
{"material": "I-43d Bi₄Si₃O₁₂(100) on P6₃mc BeO(11-20)", "family": "junctions of semiconductors and insulators", "design": {"substrate": "BeO", "film": "Bi4Si3O12", "fit": 1}, "method": "One abrupt interface between two stoichiometric slabs in vacuum, at 0 K, with the film strained to the substrate. Indices are on the axes of each space group's standard setting. Each crystal was relaxed beforehand in r²SCAN+rVV10 in VASP. The learned potential PET-MAD ranked its faces and endings, and with D3 chose the arrangement, and but for magnetic metals and some other magnets set the film's thinning and inner displacements and each slab's far face, which DFT holds as they are. r²SCAN+rVV10 in our DFT code (PAW, 480 eV, dipole correction) relaxed up to 6 Å on each side of the interface, and the same atoms of each slab alone, for up to three pairs of endings. The values are those of the pair with the highest work of separation less the cost of its two cuts, which is the potential's less what the bare slabs gain in DFT. Band edges are those of the unstrained bulk crystals in HSE06, plus any spin–orbit shift, lined up by the atoms' potentials in each slab's middle, and followed to the interface along any field there. The spin–orbit shifts of Bi₄Si₃O₁₂ are HSE06's own, on that build. They're how far the whole zone's edges move, against the mean potential, when the coupling is turned on.", "check_against_measurements": {"summary": "The valence offsets were compared with published measurements on 103 pairs, whatever face was measured, and the conduction offsets on 40, many of them derived from measured gaps. They were 0.91 and 0.93 eV off (root mean square). Half of the valence offsets were within 0.38 eV, but 19 missed by over 1 eV, and the worst by 3.9 eV. Sorted afterwards, those with a face that is said to be made neutral by a partly filled plane, or with a warning of a field, did no better than predicting no change, and those with a gap of over 6 eV were about 1.2 eV off. The work and the dipole are unchecked. About a fifth of the library was added after this comparison: most of its magnets, ordered alloys and semimetals, every crystal of over 24 atoms, and those with Pr, Nd or a noble gas.", "properties": {"valence offset": {"bar": "missed, with a mean error in a change of 0.92 eV, against a bar of 0.35 and 1.76 for predicting no change", "least_change_taken_as_resolved": "0.95 eV"}, "conduction offset": {"bar": "missed, with a mean error in a change of 0.70 eV, against a bar of 0.35 and 1.42 for predicting no change", "least_change_taken_as_resolved": "0.95 eV"}}}, "warnings": ["Only those faces of Bi₄Si₃O₁₂ that have small cells were tried, so it may have one of lower energy.", "Nothing tests how far the two crystals would react in time, or whether this interface could be grown. Other faces, endings or oxygen contents can give very different values."], "caution": "Some of these results are doubtful; see the notes after them.", "substrate": {"formula": "BeO", "space_group": "P6_3mc", "lattice_lengths_A": [2.689, 2.689, 4.366], "face": "(11-20)", "cells_in_the_ending": 1, "outer_planes_before_relaxing": "Be₂O₂, Be₂O₂ at 1.3 Å, Be₂O₂ at 2.7 Å", "on_the_relaxed_bare_face": "each element's outermost atom lies at a depth of 0.0 Å for O and 0.2 Å for Be", "hse06_gap_eV": 9.59, "r2scan_rvv10_gap_without_spin_orbit_coupling_eV": 8.51, "spin_orbit_coupling_included": false, "bare_ionisation_energy_eV": 8.56, "bare_electron_affinity_eV": -1.03}, "film": {"formula": "Bi4Si3O12", "space_group": "I-43d", "lattice_lengths_A": [10.239, 10.239, 10.239], "face": "(100)", "cells_in_the_ending": 1, "outer_planes_before_relaxing": "O, O at 0.6 Å, Si at 1.2 Å, O₃ at 1.7 Å (the cut goes through a plane of Si₂, and leaves it partly filled, with Si)", "on_the_relaxed_bare_face": "each element's outermost atom lies at a depth of 0.0 Å for O, 1.1 Å for Si and 1.4 Å for Bi", "note": "The lattice lengths are the unstrained crystal's, and the bare levels the strained film's.", "hse06_gap_eV": 4.69, "r2scan_rvv10_gap_without_spin_orbit_coupling_eV": 4.54, "spin_orbit_coupling_included": true, "bare_ionisation_energy_eV": 7.55, "bare_electron_affinity_eV": 2.86}, "fit": "1 cell of Bi₄Si₃O₁₂(100) on 5 of BeO(11-20), with [001] along [1-10-2], in 101.7 Å² and 392 atoms; the film is strained by +1.7% and −4.7% in the plane and +1.0% along its normal", "values": {"valence_offset_eV": 0.37, "conduction_offset_eV": -4.53, "work_of_separation_J_per_m2": 0.82, "shortest_distance_across_A": 1.58, "interface_dipole_eV": -0.64, "alignment": "straddling (type I), with the lower conduction edge in Bi₄Si₃O₁₂ and the higher valence edge in Bi₄Si₃O₁₂"}, "standard_errors": {}, "definitions": {"valence_offset_eV": "The film's valence edge less the substrate's.", "conduction_offset_eV": "The film's conduction edge less the substrate's.", "work_of_separation_J_per_m2": "The energy to part the interface into two relaxed slabs, with the film still strained.", "shortest_distance_across_A": "The shortest distance between an atom of the substrate and one of the film.", "interface_dipole_eV": "How far joining raises the film's levels against the substrate's, from where a common vacuum level puts them."}, "search": ["the learned potential PET-MAD, with D3's dispersion, relaxed 32 placings, and has a work of separation of 0.89 J/m² for this one", "BeO ends, before relaxing and in one cell of its face, in Be₂O₂, Be₂O₂ at 1.3 Å, Be₂O₂ at 2.7 Å", "Bi₄Si₃O₁₂ ends, before relaxing and in one cell of its face, in O, O at 0.6 Å, Si at 1.2 Å, O₃ at 1.7 Å (the cut goes through a plane of Si₂, and leaves it partly filled, with Si)"], "other_endings": [], "bonding": "shortest distance across 1.58 Å (O–Be, the film's atom first); contacts within 1.17 times their covalent radii and 0.7 Å of both atoms' shortest: O–Be 3.9 per nm² at 1.58–1.69 Å, Bi–O 1.0 per nm² at 2.19 Å, Bi–Be 1.0 per nm² at 2.81 Å", "structure": {"cell_A": [[-8.732, 4.657, 0.0], [-4.366, -9.314, 0.0], [0.0, 0.0, 50.4]], "symbols": "Be Be O O Be Be O O Be Be O O Be Be O O Be Be O O Be Be O O Be Be O O Be Be O O Be Be O O Be Be O O Be Be O O Be Be O O Be Be O O Be Be O O Be Be O O Be Be O O Be Be O O Be Be O O Be Be O O Be Be O O Be Be O O Be Be O O Be Be O O Be Be O O Be Be O O Be Be O O Be Be O O Be Be O O Be Be O O Be Be O O Be Be O O Be Be O O Be Be O O Be Be O O Be Be O O Be Be O O Be Be O O Be Be O O Be Be O O Be Be O O Be Be O O Be Be O O Be Be O O Be Be O O Be Be O O Be Be O O Be Be O O Be Be O O Be Be O O Be Be O O Be Be O O Be Be O O Be Be O O Be Be O O Be Be O O Be Be O O Be Be O O Be Be O O Be Be O O Be Be O O O O Si O O O Bi Bi O Si O O Bi Bi O O O O Si Si O O O O Bi Bi O O Si O O Bi Bi O O O O Si Si O O O O Bi Bi O O Si O O Bi Bi O O O O Si Si O O O O Bi Bi O O Si O O Bi Bi O O O O Si Si O O O O Bi Bi O O Si O O Bi Bi O O O O Si Si O O O O Bi Bi O O Si O O Bi Bi O O O O Si Si O O O O Bi Bi O O Si O O Bi Bi O O O O Si Si O O O O Bi Bi O O Si O Bi Bi O O O Si O O", "substrate_atoms": 240, "positions_from_the_learned_potential_A": [[-4.47, -4.05, 6.69], [-6.66, -0.61, 6.69], [-5.98, -3.9, 6.51], [-8.16, -0.75, 6.51], [-4.36, -1.57, 7.77], [-6.55, -3.09, 7.77], [-6.01, -1.55, 7.8], [-8.19, -3.11, 7.8], [-4.37, -3.88, 9.18], [-6.55, -0.77, 9.18], [-6.02, -3.88, 9.16], [-8.2, -0.78, 9.16], [-4.37, -1.55, 10.5], [-6.55, -3.1, 10.5], [-6.02, -1.55, 10.5], [-8.2, -3.1, 10.5], [-4.37, -3.88, 11.84], [-6.55, -0.78, 11.84], [-6.02, -3.88, 11.84], [-8.2, -0.78, 11.84], [-4.37, -1.55, 13.19], [-6.55, -3.1, 13.19], [-6.02, -1.55, 13.19], [-8.2, -3.1, 13.19], [-4.37, -3.88, 14.53], [-6.55, -0.78, 14.53], [-6.02, -3.88, 14.53], [-8.2, -0.78, 14.53], [-4.37, -1.55, 15.88], [-6.55, -3.1, 15.88], [-6.02, -1.55, 15.88], [-8.2, -3.1, 15.88], [-4.38, -3.89, 17.21], [-6.56, -0.77, 17.22], [-6.02, -3.88, 17.21], [-8.2, -0.78, 17.22], [-4.38, -1.55, 18.48], [-6.56, -3.11, 18.56], [-6.01, -1.55, 18.54], [-8.2, -3.11, 18.55], [-4.38, -3.94, 19.89], [-6.56, -0.74, 19.94], [-6.01, -3.89, 19.89], [-8.19, -0.77, 19.92], [-4.53, -1.75, 20.82], [-6.63, -3.06, 21.2], [-5.97, -1.58, 21.17], [-8.2, -3.12, 21.19], [-4.47, 0.61, 6.69], [-11.02, -5.26, 6.69], [-5.98, 0.76, 6.51], [-8.16, 3.9, 6.51], [-8.73, -6.22, 7.77], [-6.55, 1.57, 7.77], [-6.01, 3.11, 7.8], [-8.19, 1.55, 7.8], [-4.37, 0.77, 9.18], [-10.92, -5.43, 9.18], [-6.02, 0.78, 9.16], [-8.2, 3.88, 9.16], [-8.73, -6.21, 10.5], [-6.55, 1.55, 10.5], [-6.02, 3.1, 10.5], [-8.2, 1.55, 10.5], [-4.37, 0.78, 11.84], [-10.92, -5.43, 11.84], [-6.02, 0.78, 11.84], [-8.2, 3.88, 11.84], [-8.73, -6.21, 13.19], [-6.55, 1.55, 13.19], [-6.02, 3.1, 13.19], [-8.2, 1.55, 13.19], [-4.37, 0.78, 14.53], [-10.92, -5.43, 14.53], [-6.02, 0.78, 14.53], [-8.2, 3.88, 14.53], [-8.73, -6.21, 15.88], [-6.55, 1.55, 15.88], [-6.02, 3.1, 15.88], [-8.2, 1.55, 15.88], [-4.38, 0.79, 17.22], [-10.91, -5.44, 17.24], [-6.02, 0.78, 17.23], [-8.19, 3.88, 17.21], [-8.74, -6.21, 18.55], [-6.55, 1.56, 18.61], [-6.02, 3.11, 18.59], [-8.2, 1.55, 18.56], [-4.4, 0.77, 19.94], [-10.92, -5.44, 20.0], [-6.03, 0.8, 19.97], [-8.2, 3.88, 19.91], [-8.87, -6.4, 21.03], [-6.65, 1.6, 21.41], [-6.0, 3.1, 21.32], [-8.24, 1.6, 21.23], [-8.84, 0.61, 6.69], [-2.29, -0.61, 6.69], [-10.34, 0.76, 6.51], [-3.79, -0.75, 6.51], [-8.73, 3.09, 7.77], [-2.18, -3.09, 7.77], [-1.65, -1.55, 7.8], [-3.83, -3.11, 7.8], [-8.74, 0.77, 9.18], [-2.19, -0.77, 9.18], [-10.38, 0.78, 9.16], [-3.83, -0.78, 9.16], [-8.73, 3.1, 10.5], [-2.18, -3.1, 10.5], [-1.65, -1.55, 10.5], [-3.83, -3.1, 10.5], [-8.73, 0.78, 11.84], [-2.18, -0.78, 11.84], [-10.38, 0.78, 11.84], [-3.83, -0.78, 11.84], [-8.73, 3.1, 13.19], [-2.18, -3.1, 13.19], [-1.65, -1.55, 13.19], [-3.83, -3.1, 13.19], [-8.73, 0.78, 14.53], [-2.18, -0.78, 14.53], [-10.38, 0.78, 14.53], [-3.83, -0.78, 14.53], [-8.73, 3.1, 15.88], [-2.18, -3.1, 15.88], [-1.65, -1.55, 15.88], [-3.83, -3.1, 15.88], [-8.72, 0.77, 17.22], [-2.18, -0.77, 17.21], [-10.38, 0.77, 17.21], [-3.83, -0.77, 17.19], [-8.73, 3.1, 18.54], [-2.19, -3.09, 18.5], [-1.65, -1.55, 18.55], [-3.83, -3.1, 18.53], [-8.7, 0.77, 19.95], [-2.19, -0.72, 19.91], [-10.38, 0.79, 19.89], [-3.83, -0.77, 19.84], [-8.87, 2.96, 21.0], [-2.31, -2.87, 20.89], [-1.66, -1.54, 21.21], [-3.79, -3.06, 21.16], [-4.47, -8.7, 6.69], [-6.66, -5.26, 6.69], [-1.61, 0.76, 6.51], [-8.16, -5.41, 6.51], [-4.36, -6.22, 7.77], [-6.55, -7.74, 7.77], [-6.01, -6.21, 7.8], [-3.83, 1.55, 7.8], [-4.37, -8.54, 9.18], [-6.55, -5.43, 9.18], [-1.65, 0.78, 9.16], [-8.2, -5.44, 9.16], [-4.37, -6.21, 10.5], [-6.55, -7.76, 10.5], [-6.02, -6.21, 10.5], [-3.83, 1.55, 10.5], [-4.37, -8.54, 11.84], [-6.55, -5.43, 11.84], [-1.65, 0.78, 11.84], [-8.2, -5.43, 11.84], [-4.37, -6.21, 13.19], [-6.55, -7.76, 13.19], [-6.02, -6.21, 13.19], [-3.83, 1.55, 13.19], [-4.37, -8.54, 14.53], [-6.55, -5.43, 14.53], [-1.65, 0.78, 14.53], [-8.2, -5.43, 14.53], [-4.37, -6.21, 15.88], [-6.55, -7.76, 15.88], [-6.02, -6.21, 15.88], [-3.83, 1.55, 15.88], [-4.36, -8.54, 17.22], [-6.55, -5.43, 17.22], [-1.65, 0.77, 17.21], [-8.2, -5.43, 17.21], [-4.37, -6.22, 18.55], [-6.56, -7.75, 18.54], [-6.02, -6.21, 18.54], [-3.84, 1.55, 18.55], [-4.36, -8.53, 19.95], [-6.54, -5.43, 19.95], [-1.65, 0.78, 19.9], [-8.21, -5.45, 19.92], [-4.4, -6.32, 21.24], [-6.67, -7.59, 21.02], [-5.98, -6.25, 21.19], [-3.81, 1.56, 21.19], [-8.84, -4.05, 6.69], [-11.02, -0.61, 6.69], [-10.34, -3.9, 6.51], [-3.79, -5.41, 6.51], [-8.73, -1.57, 7.77], [-10.91, -3.09, 7.77], [-10.38, -1.55, 7.8], [-3.83, -7.76, 7.8], [-8.74, -3.88, 9.18], [-10.92, -0.77, 9.18], [-10.38, -3.88, 9.16], [-3.83, -5.44, 9.16], [-8.73, -1.55, 10.5], [-10.92, -3.1, 10.5], [-10.38, -1.55, 10.5], [-3.83, -7.76, 10.5], [-8.73, -3.88, 11.84], [-10.92, -0.78, 11.84], [-10.38, -3.88, 11.84], [-3.83, -5.43, 11.84], [-8.73, -1.55, 13.19], [-10.92, -3.1, 13.19], [-10.38, -1.55, 13.19], [-3.83, -7.76, 13.19], [-8.73, -3.88, 14.53], [-10.92, -0.78, 14.53], [-10.38, -3.88, 14.53], [-3.83, -5.43, 14.53], [-8.73, -1.55, 15.88], [-10.92, -3.1, 15.88], [-10.38, -1.55, 15.88], [-3.83, -7.76, 15.88], [-8.73, -3.88, 17.22], [-10.92, -0.78, 17.22], [-10.38, -3.88, 17.22], [-3.83, -5.44, 17.21], [-8.72, -1.56, 18.58], [-10.92, -3.11, 18.54], [-10.38, -1.55, 18.56], [-3.83, -7.77, 18.55], [-8.73, -3.89, 19.95], [-10.92, -0.75, 19.88], [-10.38, -3.88, 19.92], [-3.81, -5.45, 19.88], [-8.63, -1.64, 21.27], [-11.01, -2.94, 21.03], [-10.31, -1.52, 21.23], [-3.76, -7.76, 21.2], [-12.02, -4.67, 43.76], [-1.69, -0.24, 43.89], [-0.3, -0.55, 43.13], [-5.6, 2.89, 42.58], [-9.23, -3.66, 42.62], [-4.89, -8.77, 41.85], [-11.56, -2.99, 42.36], [-6.75, -7.92, 42.61], [-8.92, 2.66, 42.35], [-9.46, -5.08, 41.83], [-3.69, -0.01, 41.89], [-2.61, -5.23, 41.86], [-7.75, -2.19, 41.18], [-7.17, 1.74, 41.54], [-6.11, -0.71, 41.09], [-8.66, -0.18, 41.68], [-10.77, -4.55, 40.9], [-8.18, -5.48, 40.93], [-10.11, -0.32, 40.91], [-4.6, -0.39, 40.61], [-3.57, -7.13, 40.12], [-6.33, -7.33, 40.32], [-3.87, -1.71, 39.94], [-1.76, -3.74, 39.88], [-4.23, -3.91, 39.82], [-1.44, -1.49, 39.87], [-9.6, -1.65, 39.95], [-4.65, 0.81, 39.5], [-5.0, -7.31, 39.4], [-8.14, 2.44, 39.43], [-6.26, -3.1, 39.38], [-10.69, -3.65, 38.88], [-8.07, -6.48, 39.03], [-10.23, -6.03, 38.61], [-8.57, -3.91, 38.69], [-5.13, -5.93, 38.48], [-5.02, -8.71, 38.52], [-7.23, -3.25, 38.08], [-7.19, 2.55, 38.09], [-3.93, -3.48, 37.74], [-1.77, -1.87, 37.74], [-7.42, -1.74, 37.48], [-7.02, 1.05, 37.48], [-5.35, -0.37, 37.3], [-9.09, -0.32, 37.3], [-6.71, -4.21, 36.89], [-7.73, 3.52, 36.89], [-2.85, -2.67, 36.82], [-10.09, -2.19, 36.75], [-4.34, 1.49, 36.75], [-0.76, 0.04, 36.38], [-4.94, -5.39, 36.38], [-3.75, -7.6, 36.15], [-6.31, -7.05, 36.15], [-3.6, -1.56, 35.91], [-2.1, -3.79, 35.91], [-7.78, -7.32, 35.51], [-11.02, -2.69, 35.51], [-5.89, -0.37, 35.18], [-8.54, -0.32, 35.17], [-10.39, -4.05, 34.88], [-8.42, -5.96, 34.88], [-6.47, 3.1, 34.7], [-7.96, -3.79, 34.71], [-3.29, 0.89, 34.31], [-11.14, -1.58, 34.32], [-7.22, -0.35, 34.24], [-6.04, -4.6, 34.2], [-8.4, 3.91, 34.2], [-4.03, -1.13, 33.79], [-10.4, 0.44, 33.78], [-3.73, -3.72, 33.55], [-1.97, -1.63, 33.55], [-7.18, 1.02, 33.34], [-7.25, -1.71, 33.34], [-0.66, -0.91, 32.93], [-5.04, -4.44, 32.93], [-10.48, -5.81, 32.57], [-8.32, -4.2, 32.57], [-5.23, -8.73, 32.31], [-4.83, -5.94, 32.31], [-11.9, -2.7, 32.13], [-6.9, -7.31, 32.13], [-8.89, 2.77, 31.72], [-5.54, -3.47, 31.72], [-9.4, -5.0, 31.65], [-3.54, 0.14, 31.58], [-10.89, -0.83, 31.58], [-7.31, -2.29, 31.21], [-7.12, 1.6, 31.21], [-5.94, -0.62, 30.98], [-8.5, -0.07, 30.98], [-10.15, -3.89, 30.74], [-8.65, -6.12, 30.74], [-9.96, -0.33, 30.34], [-4.47, -0.36, 30.34], [-3.71, -7.35, 30.01], [-6.36, -7.31, 30.0], [-3.84, -1.72, 29.71], [-1.87, -3.63, 29.72], [-4.29, -3.89, 29.53], [-1.41, -1.47, 29.54], [-9.84, -1.44, 29.14], [-4.59, 0.75, 29.15], [-5.03, -7.33, 29.07], [-8.22, 2.39, 29.03], [-6.21, -3.08, 29.03], [-10.58, -3.46, 28.62], [-8.22, -6.55, 28.61], [-10.28, -6.05, 28.38], [-8.52, -3.96, 28.38], [-5.08, -5.94, 28.26], [-4.99, -8.66, 28.12], [-7.2, -3.27, 27.74], [-7.2, 2.48, 27.78], [-4.01, -3.41, 27.36], [-1.76, -1.87, 27.45], [-7.37, -1.8, 27.05], [-6.95, 0.9, 27.44], [-5.49, -0.49, 26.83], [-9.11, -0.22, 26.84], [-6.69, -4.26, 26.51], [-7.72, 3.23, 26.43], [-2.8, -2.71, 26.5], [-10.24, -2.13, 26.53], [-4.91, 1.5, 25.73], [-0.91, 0.09, 26.06], [-4.79, -5.39, 26.15], [-3.74, -7.76, 25.54], [-6.65, -7.31, 26.1], [-3.37, -1.45, 25.61], [-2.04, -3.89, 25.71], [-3.43, 1.81, 24.94], [-10.86, -2.97, 25.27], [-6.01, -1.08, 24.53], [-8.12, 0.35, 24.92], [-10.09, -4.4, 25.15], [-8.41, -6.18, 24.13], [-6.32, 2.84, 24.51], [-7.7, -4.11, 24.26], [-2.98, 0.61, 23.99], [-10.52, -2.19, 23.92], [-7.2, -0.21, 23.7], [-5.94, -5.45, 24.25], [-4.04, -1.33, 23.58], [-10.47, -0.32, 23.09], [-4.19, -3.53, 24.2], [-6.36, 0.96, 22.94], [-8.24, -1.0, 22.74], [-4.99, -4.54, 23.22], [-3.9, -5.48, 22.53], [-6.21, -3.73, 22.56]], "relaxed_positions_A": [[-4.47, -4.05, 6.69], [-6.66, -0.61, 6.69], [-5.98, -3.9, 6.51], [-8.16, -0.75, 6.51], [-4.36, -1.57, 7.77], [-6.55, -3.09, 7.77], [-6.01, -1.55, 7.8], [-8.19, -3.11, 7.8], [-4.37, -3.88, 9.18], [-6.55, -0.77, 9.18], [-6.02, -3.88, 9.16], [-8.2, -0.78, 9.16], [-4.37, -1.55, 10.5], [-6.55, -3.1, 10.5], [-6.02, -1.55, 10.5], [-8.2, -3.1, 10.5], [-4.37, -3.88, 11.84], [-6.55, -0.78, 11.84], [-6.02, -3.88, 11.84], [-8.2, -0.78, 11.84], [-4.37, -1.55, 13.19], [-6.55, -3.1, 13.19], [-6.02, -1.55, 13.19], [-8.2, -3.1, 13.19], [-4.37, -3.88, 14.53], [-6.55, -0.78, 14.53], [-6.02, -3.88, 14.53], [-8.2, -0.78, 14.53], [-4.37, -1.55, 15.88], [-6.55, -3.1, 15.88], [-6.02, -1.55, 15.88], [-8.2, -3.1, 15.88], [-4.37, -3.89, 17.21], [-6.56, -0.77, 17.22], [-6.02, -3.88, 17.22], [-8.2, -0.78, 17.23], [-4.38, -1.55, 18.49], [-6.56, -3.11, 18.57], [-6.01, -1.55, 18.56], [-8.2, -3.11, 18.56], [-4.38, -3.95, 19.9], [-6.56, -0.75, 19.96], [-6.01, -3.9, 19.9], [-8.19, -0.77, 19.94], [-4.53, -1.75, 20.83], [-6.63, -3.07, 21.22], [-5.98, -1.58, 21.19], [-8.21, -3.12, 21.21], [-4.47, 0.61, 6.69], [-11.02, -5.26, 6.69], [-5.98, 0.76, 6.51], [-8.16, 3.9, 6.51], [-8.73, -6.22, 7.77], [-6.55, 1.57, 7.77], [-6.01, 3.11, 7.8], [-8.19, 1.55, 7.8], [-4.37, 0.77, 9.18], [-10.92, -5.43, 9.18], [-6.02, 0.78, 9.16], [-8.2, 3.88, 9.16], [-8.73, -6.21, 10.5], [-6.55, 1.55, 10.5], [-6.02, 3.1, 10.5], [-8.2, 1.55, 10.5], [-4.37, 0.78, 11.84], [-10.92, -5.43, 11.84], [-6.02, 0.78, 11.84], [-8.2, 3.88, 11.84], [-8.73, -6.21, 13.19], [-6.55, 1.55, 13.19], [-6.02, 3.1, 13.19], [-8.2, 1.55, 13.19], [-4.37, 0.78, 14.53], [-10.92, -5.43, 14.53], [-6.02, 0.78, 14.53], [-8.2, 3.88, 14.53], [-8.73, -6.21, 15.88], [-6.55, 1.55, 15.88], [-6.02, 3.1, 15.88], [-8.2, 1.55, 15.88], [-4.38, 0.79, 17.22], [-10.91, -5.44, 17.24], [-6.02, 0.78, 17.24], [-8.2, 3.88, 17.22], [-8.74, -6.21, 18.56], [-6.55, 1.56, 18.61], [-6.02, 3.11, 18.6], [-8.2, 1.55, 18.57], [-4.4, 0.78, 19.95], [-10.92, -5.44, 20.01], [-6.04, 0.79, 19.98], [-8.21, 3.88, 19.92], [-8.87, -6.39, 21.06], [-6.65, 1.6, 21.42], [-6.0, 3.1, 21.33], [-8.25, 1.6, 21.25], [-8.84, 0.61, 6.69], [-2.29, -0.61, 6.69], [-10.34, 0.76, 6.51], [-3.79, -0.75, 6.51], [-8.73, 3.09, 7.77], [-2.18, -3.09, 7.77], [-1.65, -1.55, 7.8], [-3.83, -3.11, 7.8], [-8.74, 0.77, 9.18], [-2.19, -0.77, 9.18], [-10.38, 0.78, 9.16], [-3.83, -0.78, 9.16], [-8.73, 3.1, 10.5], [-2.18, -3.1, 10.5], [-1.65, -1.55, 10.5], [-3.83, -3.1, 10.5], [-8.73, 0.78, 11.84], [-2.18, -0.78, 11.84], [-10.38, 0.78, 11.84], [-3.83, -0.78, 11.84], [-8.73, 3.1, 13.19], [-2.18, -3.1, 13.19], [-1.65, -1.55, 13.19], [-3.83, -3.1, 13.19], [-8.73, 0.78, 14.53], [-2.18, -0.78, 14.53], [-10.38, 0.78, 14.53], [-3.83, -0.78, 14.53], [-8.73, 3.1, 15.88], [-2.18, -3.1, 15.88], [-1.65, -1.55, 15.88], [-3.83, -3.1, 15.88], [-8.72, 0.77, 17.23], [-2.18, -0.77, 17.21], [-10.38, 0.77, 17.21], [-3.83, -0.77, 17.2], [-8.72, 3.1, 18.54], [-2.19, -3.1, 18.51], [-1.65, -1.55, 18.56], [-3.83, -3.11, 18.55], [-8.7, 0.77, 19.96], [-2.19, -0.72, 19.92], [-10.38, 0.78, 19.91], [-3.83, -0.77, 19.86], [-8.87, 2.96, 21.01], [-2.31, -2.87, 20.91], [-1.65, -1.53, 21.24], [-3.79, -3.06, 21.18], [-4.47, -8.7, 6.69], [-6.66, -5.26, 6.69], [-1.61, 0.76, 6.51], [-8.16, -5.41, 6.51], [-4.36, -6.22, 7.77], [-6.55, -7.74, 7.77], [-6.01, -6.21, 7.8], [-3.83, 1.55, 7.8], [-4.37, -8.54, 9.18], [-6.55, -5.43, 9.18], [-1.65, 0.78, 9.16], [-8.2, -5.44, 9.16], [-4.37, -6.21, 10.5], [-6.55, -7.76, 10.5], [-6.02, -6.21, 10.5], [-3.83, 1.55, 10.5], [-4.37, -8.54, 11.84], [-6.55, -5.43, 11.84], [-1.65, 0.78, 11.84], [-8.2, -5.43, 11.84], [-4.37, -6.21, 13.19], [-6.55, -7.76, 13.19], [-6.02, -6.21, 13.19], [-3.83, 1.55, 13.19], [-4.37, -8.54, 14.53], [-6.55, -5.43, 14.53], [-1.65, 0.78, 14.53], [-8.2, -5.43, 14.53], [-4.37, -6.21, 15.88], [-6.55, -7.76, 15.88], [-6.02, -6.21, 15.88], [-3.83, 1.55, 15.88], [-4.36, -8.54, 17.22], [-6.55, -5.43, 17.22], [-1.65, 0.77, 17.22], [-8.2, -5.43, 17.22], [-4.37, -6.22, 18.56], [-6.56, -7.75, 18.54], [-6.02, -6.21, 18.56], [-3.84, 1.55, 18.56], [-4.36, -8.53, 19.96], [-6.54, -5.44, 19.96], [-1.65, 0.78, 19.92], [-8.21, -5.45, 19.94], [-4.41, -6.33, 21.25], [-6.67, -7.6, 21.05], [-5.98, -6.26, 21.21], [-3.81, 1.56, 21.21], [-8.84, -4.05, 6.69], [-11.02, -0.61, 6.69], [-10.34, -3.9, 6.51], [-3.79, -5.41, 6.51], [-8.73, -1.57, 7.77], [-10.91, -3.09, 7.77], [-10.38, -1.55, 7.8], [-3.83, -7.76, 7.8], [-8.74, -3.88, 9.18], [-10.92, -0.77, 9.18], [-10.38, -3.88, 9.16], [-3.83, -5.44, 9.16], [-8.73, -1.55, 10.5], [-10.92, -3.1, 10.5], [-10.38, -1.55, 10.5], [-3.83, -7.76, 10.5], [-8.73, -3.88, 11.84], [-10.92, -0.78, 11.84], [-10.38, -3.88, 11.84], [-3.83, -5.43, 11.84], [-8.73, -1.55, 13.19], [-10.92, -3.1, 13.19], [-10.38, -1.55, 13.19], [-3.83, -7.76, 13.19], [-8.73, -3.88, 14.53], [-10.92, -0.78, 14.53], [-10.38, -3.88, 14.53], [-3.83, -5.43, 14.53], [-8.73, -1.55, 15.88], [-10.92, -3.1, 15.88], [-10.38, -1.55, 15.88], [-3.83, -7.76, 15.88], [-8.73, -3.88, 17.23], [-10.92, -0.78, 17.22], [-10.38, -3.88, 17.22], [-3.83, -5.44, 17.22], [-8.72, -1.56, 18.58], [-10.92, -3.12, 18.55], [-10.38, -1.55, 18.57], [-3.83, -7.77, 18.56], [-8.73, -3.89, 19.96], [-10.92, -0.76, 19.88], [-10.38, -3.88, 19.93], [-3.81, -5.45, 19.9], [-8.62, -1.64, 21.28], [-11.01, -2.96, 21.05], [-10.31, -1.53, 21.24], [-3.76, -7.77, 21.22], [-11.99, -4.61, 43.77], [-1.65, -0.17, 43.89], [-0.26, -0.48, 43.13], [-5.57, 2.95, 42.58], [-9.19, -3.6, 42.62], [-4.86, -8.7, 41.85], [-11.53, -2.93, 42.36], [-6.72, -7.86, 42.61], [-8.89, 2.72, 42.35], [-9.43, -5.02, 41.83], [-3.66, 0.05, 41.89], [-2.58, -5.16, 41.86], [-7.72, -2.13, 41.19], [-7.14, 1.8, 41.54], [-6.08, -0.65, 41.09], [-8.62, -0.12, 41.69], [-10.74, -4.49, 40.9], [-8.14, -5.41, 40.93], [-10.08, -0.26, 40.91], [-4.57, -0.33, 40.62], [-3.54, -7.07, 40.12], [-6.3, -7.27, 40.32], [-3.84, -1.65, 39.94], [-1.73, -3.68, 39.88], [-4.2, -3.85, 39.82], [-1.41, -1.43, 39.88], [-9.56, -1.59, 39.95], [-4.62, 0.87, 39.5], [-4.97, -7.25, 39.4], [-8.11, 2.5, 39.43], [-6.22, -3.04, 39.38], [-10.66, -3.59, 38.88], [-8.04, -6.42, 39.03], [-10.19, -5.96, 38.61], [-8.53, -3.84, 38.7], [-5.09, -5.87, 38.48], [-4.98, -8.64, 38.52], [-7.2, -3.19, 38.09], [-7.16, 2.61, 38.09], [-3.9, -3.42, 37.74], [-1.74, -1.81, 37.74], [-7.39, -1.68, 37.48], [-6.98, 1.11, 37.48], [-5.32, -0.31, 37.3], [-9.05, -0.26, 37.3], [-6.68, -4.15, 36.89], [-7.7, 3.58, 36.89], [-2.82, -2.61, 36.82], [-10.06, -2.13, 36.75], [-4.31, 1.56, 36.75], [-0.73, 0.1, 36.38], [-4.9, -5.33, 36.38], [-3.72, -7.54, 36.15], [-6.28, -6.99, 36.15], [-3.57, -1.5, 35.91], [-2.06, -3.73, 35.91], [-7.75, -7.26, 35.51], [-10.99, -2.62, 35.52], [-5.86, -0.31, 35.18], [-8.51, -0.26, 35.17], [-10.35, -3.99, 34.89], [-8.38, -5.89, 34.89], [-6.44, 3.16, 34.7], [-7.93, -3.73, 34.71], [-3.26, 0.95, 34.32], [-11.11, -1.52, 34.32], [-7.18, -0.28, 34.24], [-6.01, -4.54, 34.2], [-8.36, 3.97, 34.2], [-4.0, -1.07, 33.79], [-10.37, 0.5, 33.79], [-3.7, -3.66, 33.55], [-1.94, -1.57, 33.55], [-7.14, 1.08, 33.34], [-7.22, -1.64, 33.34], [-0.63, -0.85, 32.93], [-5.01, -4.38, 32.93], [-10.45, -5.74, 32.57], [-8.29, -4.14, 32.57], [-5.2, -8.66, 32.31], [-4.8, -5.87, 32.31], [-11.86, -2.64, 32.13], [-6.87, -7.25, 32.13], [-8.86, 2.84, 31.72], [-5.51, -3.41, 31.72], [-9.37, -4.94, 31.66], [-3.51, 0.2, 31.59], [-10.86, -0.77, 31.59], [-7.28, -2.23, 31.21], [-7.09, 1.66, 31.21], [-5.9, -0.56, 30.98], [-8.47, -0.01, 30.98], [-10.12, -3.82, 30.74], [-8.61, -6.06, 30.74], [-9.93, -0.27, 30.35], [-4.44, -0.3, 30.35], [-3.68, -7.29, 30.01], [-6.33, -7.24, 30.01], [-3.81, -1.66, 29.72], [-1.83, -3.57, 29.72], [-4.26, -3.82, 29.54], [-1.38, -1.4, 29.54], [-9.81, -1.38, 29.15], [-4.56, 0.81, 29.15], [-5.0, -7.27, 29.07], [-8.19, 2.45, 29.04], [-6.18, -3.01, 29.03], [-10.55, -3.4, 28.62], [-8.19, -6.48, 28.62], [-10.25, -5.98, 28.38], [-8.49, -3.9, 28.39], [-5.03, -5.88, 28.24], [-4.98, -8.61, 28.13], [-7.16, -3.21, 27.74], [-7.16, 2.51, 27.79], [-4.0, -3.29, 27.38], [-1.73, -1.79, 27.45], [-7.34, -1.74, 27.05], [-6.91, 0.92, 27.52], [-5.48, -0.45, 26.84], [-9.09, -0.16, 26.86], [-6.64, -4.2, 26.53], [-7.68, 3.2, 26.41], [-2.76, -2.63, 26.51], [-10.19, -2.06, 26.53], [-4.99, 1.51, 25.69], [-0.94, 0.2, 26.06], [-4.67, -5.22, 26.15], [-3.72, -7.68, 25.63], [-6.77, -7.39, 26.16], [-3.34, -1.42, 25.58], [-2.05, -3.86, 25.76], [-3.5, 1.8, 24.94], [-10.85, -2.93, 25.32], [-6.02, -1.09, 24.54], [-8.12, 0.37, 24.94], [-10.09, -4.38, 25.24], [-8.43, -6.15, 24.16], [-6.36, 2.9, 24.52], [-7.69, -4.1, 24.31], [-3.03, 0.63, 23.96], [-10.54, -2.2, 23.92], [-7.2, -0.2, 23.72], [-5.92, -5.46, 24.31], [-4.06, -1.31, 23.57], [-10.47, -0.34, 23.08], [-4.21, -3.54, 24.23], [-6.37, 0.96, 22.95], [-8.25, -1.01, 22.77], [-5.0, -4.57, 23.25], [-3.9, -5.5, 22.56], [-6.23, -3.77, 22.59]], "largest_force_eV_per_A": 0.076}, "notes_on_the_results": {"warnings": ["Bi₄Si₃O₁₂'s bare levels, and so the dipole, are those of its partly filled plane, and may be far from a real surface's. So may the line-up, where the crystals hardly bond.", "The joined cell has rearranged, moving an atom of O in Bi₄Si₃O₁₂ by 1.4 Å, and another search could end elsewhere.", "Alone, the slab of Bi₄Si₃O₁₂ has rearranged, moving an atom of O by 1.6 Å. Its bare levels are that slab's, and the work is measured against it.", "The comparison with measurements had no search of the whole zone, and took every spin–orbit shift from r²SCAN, so it doesn't test how the edges of Bi₄Si₃O₁₂ are found here."]}, "run_times": ["structure search with the learned potential PET-MAD and D3 (392 atoms): 1,746 s on 16 vCPUs (AMD EPYC).", "r²SCAN+rVV10 potentials and edges of a bulk crystal in our DFT code, 2 runs (4 to 38 atoms): 3 to 25 s each on 16 vCPUs (AMD EPYC).", "HSE06 band edges of a bulk crystal in our DFT code (4 atoms): 4 s on 16 vCPUs (AMD EPYC).", "HSE06 band edges of a bulk crystal in our DFT code (38 atoms): 42 s on 60 vCPUs (AMD EPYC).", "r²SCAN+rVV10 relaxation of a slab in our DFT code, 3 runs (152 to 392 atoms): 137 to 896 s each on 16 vCPUs (AMD EPYC).", "r²SCAN+rVV10 single point of a slab in our DFT code, 3 runs (152 to 392 atoms): 44 to 246 s each on 16 vCPUs (AMD EPYC, Intel Xeon).", "HSE06 band edges of BeO, at listed points and over the zone, in our DFT code (4 atoms): 6 s on 16 vCPUs (AMD EPYC).", "HSE06 band edges of Bi₄Si₃O₁₂, at listed points and over the zone, in our DFT code (38 atoms): 83 s on 16 vCPUs (Intel Xeon).", "HSE06 band edges of Bi₄Si₃O₁₂ over the zone, without and with spin–orbit coupling, each started from r²SCAN, in our DFT code (38 atoms): 3,776 s on 16 vCPUs (Intel Xeon)."]}